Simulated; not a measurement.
{"capacitor": "A film of polar (Pca2₁) Hf₀.₅Zr₀.₅O₂ (111), 6 cation planes thick, at the polar bulk's lattice, between Ru(0001) electrodes, polarised upwards, with one added H atom in the bottom electrode", "model": "It's a periodic stack at 0 K, which starts as one domain with abrupt, coherent interfaces, though the search may move their outermost anions. One slab of the electrode joins the film's top to the next image's bottom, which shorts the capacitor. The cell's area is 45.3 Å², each plane has 4 of the film's cations, and the electrodes are strained onto it. The alloy is one ordered arrangement, with the same composition in every layer, so its gap can differ from a random alloy's. Unless a change is named, the film starts stoichiometric, with each face ending in a whole plane of O, one for each outermost cation. Its polar axis is at about 55° to its normal. Polarisation is counted from the cubic fluorite's, with every O kept between its two planes of cations.", "method": "Plane-wave PAW DFT in VASP 6.6.1 at 520 eV, with 4 irreducible k-points, Gaussian smearing of 0.15 eV and no spin. For each face the learned potential PET-MAD proposed structures, from a basin-hopping search of the registry and the outermost atoms' places, at one orientation of the electrode. Where it found several low ones, they were ranked by three DFT steps each, in a film of 4 cation planes whose middle was held as in the bulk. The whole stack's atoms and its third cell vector were then relaxed in r²SCAN+rVV10, with PET-MAD proposing the steps. Every other method is a single point on that structure. In that relaxed stack PET-MAD tried 24 places for the atom. After three DFT steps its best starts had 0.00 eV and 0.16 eV over the one that was relaxed in r²SCAN+rVV10, as a neutral cell. The defect repeats every 45 Å² (2.2×10¹⁴ cm⁻²), with its nearest image 7.1 Å away. A defect can trade electrons with the electrodes, and a charged one is then a sheet of charge, which can cost more than a dilute one would. The H comes from H₂ at 0 K, with no zero-point energy or correction of the molecule's binding. Where atoms took each other's sites, the defect is given where it ended. The bands' shifts are those of the electrostatic potential at the cations. A barrier is the distance from the Fermi level to the film's band edge, extrapolated to its outermost cations along the straight line of the electrostatic potential at its middle's atoms, whose slope is the field. In a polar (001) fluorite that line is fitted with a tail from each face, which falls to 31% a plane, so its field is the one that the middle would have without the faces' distortions. r²SCAN+rVV10's edges are those of a crystal that repeats the film's middle, on a Γ-centred mesh and without spin–orbit coupling. A layer's offset is null where it lacks a fifth or more of the bulk's anions.", "known_errors": "These energies have no measured values to be checked against. Faces of nearly the same energy can have very different barriers, and the search can miss a lower one. Between HfO₂, Hf₀.₅Zr₀.₅O₂ and ZrO₂ on one electrode, beyond the usual shift between those films, 30% of the barriers differed by over 0.25 eV (14% of their mean), and the worst by 2.5 eV, which can reverse the change on switching. So such a difference may come from the face that was found, and not from the film or electrode.", "numerical_checks": "The relaxation took 4 DFT points, and left a largest force of 0.019 eV/Å. A single point with spin ended with no moment over 0.05 µB.", "the_film's_bulk": {"lattice": "stress-free", "atoms_in_its_cell": 12, "that_cell's_r²SCAN+rVV10_edges_A": [5.245, 5.035, 5.057], "angles_deg": [90.0, 90.0, 90.0], "gaps_eV": {"r²SCAN+rVV10": 4.59, "PBEsol": 4.03, "LDA": 3.97, "RPBE": 4.14, "TASK": 5.33, "HSE06": 5.75}, "the_polar_phase's_r²SCAN+rVV10_polarisation_across_the_film_uC_per_cm2": 31.9, "its_PBEsol_optical_permittivity": 5.31}, "the_electrodes": {"crystal": "hcp Ru", "face": "Ru(0001)", "r²SCAN+rVV10_bulk_a_b_c_A": [2.699, 2.699, 4.255], "principal_strains_to_fit_the_film_percent": [2.6, -0.1], "atomic_planes": 6, "atoms_in_its_first_plane": {"Ru": 7}}, "energy_to_make_it_eV": {"r²SCAN+rVV10": 0.22, "PBEsol": 0.02, "LDA": -0.16, "RPBE": 0.47, "the_methods_agree_in_sign": "no", "PBEsol_on_a_finer_k-mesh": 0.05}, "without_the_defect": {"outcome": "It stays polar, with 109% of the bulk's polarisation across its middle.", "r²SCAN+rVV10_barriers_at_the_bottom_and_top_eV": {"for_electrons": [1.82, 2.02], "for_holes": [2.77, 2.56]}, "r²SCAN+rVV10_upward_field_MV_per_cm": 1.4}, "r²SCAN+rVV10_surroundings": {"the_moved_or_added_atom": {"height_above_the_bottom_cation_plane_A": -3.54, "its_nearest_atoms_A": "Ru 1.81; Ru 1.81; Ru 1.84; Ru 2.04; Ru 2.11; Ru 2.23", "Bader_charge_e": -0.18, "depth_past_the_electrode's_first_plane_of_metal_A": 0.64}, "electrons_that_the_electrode's_own_atoms_gain_at_the_bottom_and_top_by_Bader": [-0.18, 0.01], "cation_planes_from_the_bottom": {"height_A": [0.0, 2.96, 5.91, 8.86, 11.81, 14.74], "cations'_offset_above_their_layer's_anions_A": [0.15, 0.19, 0.18, 0.18, 0.18, 0.23], "that_offset_in_the_bulk_A": [0.17, 0.17, 0.17, 0.17, 0.17, 0.17], "states_at_the_Fermi_level_per_eV_and_cation": [0.071, 0.0042, 0.00021, 0.00035, 0.0063, 0.12], "cations'_mean_Bader_charge_e": [2.57, 2.67, 2.67, 2.67, 2.67, 2.52], "that_offset_without_the_defect_A": [0.16, 0.19, 0.18, 0.18, 0.18, 0.23], "the_defect's_shift_of_the_bands_against_the_Fermi_level_eV": [0.04, 0.04, 0.03, 0.02, 0.01, 0.01]}}, "r²SCAN+rVV10_structure": {"formula": "O48Hf12Zr12Ru42H1", "cell_A": [[-3.486, 6.227, 0.0], [-7.27, 0.0, 0.0], [1.62, 1.382, 30.875]], "only_these_atoms_are_printed": "those within 4.5 Å of the defect", "atoms_x_y_z_A": "Ru -7.84 4.72 -7.05; Ru -6.39 0.28 -7.04; Ru -3.18 3.85 -7.04; Ru -4.25 2.65 -4.99; Ru -4.80 0.02 -4.97; Ru -6.88 1.78 -4.96; Ru -6.25 4.44 -4.96; Ru -2.21 0.87 -4.92; Ru -8.92 3.52 -4.92; Ru -3.68 5.34 -4.90; H -9.47 5.02 -3.54; Ru -5.76 2.96 -2.99; Ru -7.76 4.70 -2.94; Ru -3.73 1.16 -2.94; Ru -1.15 1.99 -2.89; Ru -6.28 0.45 -2.86; Ru -5.29 5.59 -2.81; Ru -3.28 3.76 -2.81; O -7.80 4.43 -0.98; O -1.08 1.61 -0.84; O -5.66 1.05 -0.77; O -3.29 4.17 -0.72; Hf -3.54 6.17 -0.10; Zr -7.35 6.20 -0.03; Hf -8.95 3.22 0.20"}, "run_times": ["r²SCAN+rVV10 relaxation of the film's bulk crystal in VASP (12 atoms): 830 s on 32 vCPUs (AMD EPYC).", "r²SCAN+rVV10, PBEsol, LDA, RPBE, TASK band edges of the film's bulk crystal in VASP (12 atoms): 117 s on 32 vCPUs (AMD EPYC).", "HSE06 band edges of the film's bulk crystal in VASP (12 atoms): 3,415 s on 32 vCPUs (AMD EPYC).", "r²SCAN+rVV10 Berry phases and PBEsol optical permittivity of the film's bulk crystal in VASP (12 atoms): 938 s on 32 vCPUs (AMD EPYC).", "r²SCAN+rVV10 relaxation of an electrode's bulk crystal in VASP (2 atoms): 217 s on 16 vCPUs (AMD EPYC).", "r²SCAN+rVV10 relaxation and single points of a molecule in VASP (2 atoms): 117 s on 16 vCPUs (AMD EPYC).", "search for an interface's structure with the learned potential PET-MAD, 2 runs (78 atoms): 348 to 415 s each on 32 vCPUs (AMD EPYC).", "first relaxation of a capacitor with the learned potential PET-MAD, 5 runs (90 to 114 atoms): 17 to 27 s each on 8 vCPUs (AMD EPYC, Intel Xeon).", "r²SCAN+rVV10 relaxation of a capacitor in VASP, with steps from PET-MAD, 7 runs (90 to 115 atoms): 1,007 to 2,530 s each on 32 vCPUs (AMD EPYC, Intel Xeon).", "search for a defect's site with the learned potential PET-MAD (114 atoms): 72 s on 32 vCPUs (AMD EPYC).", "r²SCAN+rVV10 single point of a capacitor in VASP, with Bader charges by critic2, 2 runs (114 to 115 atoms): 701 to 965 s each on 32 vCPUs (AMD EPYC, Intel Xeon).", "PBEsol, LDA, RPBE single points of a capacitor in VASP, 2 runs (114 to 115 atoms): 815 to 1,236 s each on 32 vCPUs (AMD EPYC).", "PBEsol single point of a capacitor in VASP, 2 runs (114 to 115 atoms): 898 to 1,480 s each on 32 vCPUs (AMD EPYC).", "r²SCAN+rVV10 single point of a capacitor with spin in VASP, 2 runs (114 to 115 atoms): 1,820 to 2,813 s each on 32 vCPUs (Intel Xeon).", "TASK single point of a capacitor in VASP (114 atoms): 727 s on 32 vCPUs (Intel Xeon).", "r²SCAN+rVV10 band edges and Berry phase of a crystal that repeats the film's middle in VASP (12 atoms): 73 s on 32 vCPUs (AMD EPYC)."]}